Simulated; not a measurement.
{"material": "R-3m B₆P(01-12) on F-43m ZnS(110)", "family": "junctions of semiconductors and insulators", "design": {"substrate": "ZnS", "film": "B6P", "fit": 1}, "method": "One abrupt interface between two stoichiometric slabs in vacuum, at 0 K, with the film strained to the substrate. Indices are on the axes of each space group's standard setting. Each crystal was relaxed beforehand in r²SCAN+rVV10 in VASP. The learned potential PET-MAD ranked its faces and endings, and with D3 chose the arrangement, and but for magnetic metals and some other magnets set the film's thinning and inner displacements and each slab's far face, which DFT holds as they are. r²SCAN+rVV10 in our DFT code (PAW, 480 eV, dipole correction) relaxed up to 6 Å on each side of the interface, and the same atoms of each slab alone, for up to three pairs of endings. The values are those of the pair with the highest work of separation less the cost of its two cuts, which is the potential's less what the bare slabs gain in DFT. Band edges are those of the unstrained bulk crystals in HSE06, plus any spin–orbit shift from r²SCAN in VASP, lined up by the atoms' potentials in each slab's middle, and followed to the interface along any field there.", "check_against_measurements": {"summary": "The valence offsets were compared with published measurements on 103 pairs, whatever face was measured, and the conduction offsets on 40, many of them derived from measured gaps. They were 0.91 and 0.93 eV off (root mean square). Half of the valence offsets were within 0.38 eV, but 19 missed by over 1 eV, and the worst by 3.9 eV. Sorted afterwards, those with a face that is said to be made neutral by a partly filled plane, or with a warning of a field, did no better than predicting no change, and those with a gap of over 6 eV were about 1.2 eV off. The work and the dipole are unchecked. About a fifth of the library was added after this comparison: most of its magnets, ordered alloys and semimetals, every crystal of over 24 atoms, and those with Pr, Nd or a noble gas.", "properties": {"valence offset": {"bar": "missed, with a mean error in a change of 0.92 eV, against a bar of 0.35 and 1.76 for predicting no change", "least_change_taken_as_resolved": "0.95 eV"}, "conduction offset": {"bar": "missed, with a mean error in a change of 0.70 eV, against a bar of 0.35 and 1.42 for predicting no change", "least_change_taken_as_resolved": "0.95 eV"}}}, "known_limit": "Our DFT code often warns that a k-mesh, which is shifted off Γ, lacks the crystal's symmetry. For 107 bulk crystals with that warning, the HSE06 gaps were within 0.1 eV of VASP's. Its effect on the slabs is untested.", "warnings": ["Nothing tests how far the two crystals would react in time, or whether this interface could be grown. Other faces, endings or oxygen contents can give very different values."], "caution": "Some of these results are doubtful; see the notes after them.", "substrate": {"formula": "ZnS", "space_group": "F-43m", "lattice_lengths_A": [5.37, 5.37, 5.37], "face": "(110)", "cells_in_the_ending": 1, "outer_planes_before_relaxing": "ZnS, ZnS at 1.9 Å", "on_the_relaxed_bare_face": "each element's outermost atom lies at a depth of 0.0 Å for S and 0.6 Å for Zn", "hse06_gap_eV": 3.4, "r2scan_rvv10_gap_without_spin_orbit_coupling_eV": 2.7, "spin_orbit_coupling_included": true, "bare_ionisation_energy_eV": 6.79, "bare_electron_affinity_eV": 3.39}, "film": {"formula": "B6P", "space_group": "R-3m", "lattice_lengths_A": [5.972, 5.972, 11.814], "face": "(01-12)", "cells_in_the_ending": 1, "outer_planes_before_relaxing": "B₃, P at 0.7 Å, B₃ at 1.1 Å, B₃ at 1.7 Å", "on_the_relaxed_bare_face": "each element's outermost atom lies at a depth of 0.0 Å for B and 0.4 Å for P", "note": "The lattice lengths are the unstrained crystal's, and the bare levels the strained film's.", "hse06_gap_eV": 3.2, "r2scan_rvv10_gap_without_spin_orbit_coupling_eV": 2.64, "spin_orbit_coupling_included": false, "bare_ionisation_energy_eV": 6.47, "bare_electron_affinity_eV": 3.27}, "fit": "2 cells of B₆P(01-12) on 3 of ZnS(110), with [01-1-1] along [001], in 61.2 Å² and 200 atoms; the film is strained by +2.6% and −4.6% in the plane and +0.6% along its normal", "values": {"valence_offset_eV": 0.77, "conduction_offset_eV": 0.56, "work_of_separation_J_per_m2": 1.83, "shortest_distance_across_A": 1.91, "interface_dipole_eV": 0.45, "alignment": "staggered (type II), with the lower conduction edge in ZnS and the higher valence edge in B₆P"}, "standard_errors": {}, "definitions": {"valence_offset_eV": "The film's valence edge less the substrate's.", "conduction_offset_eV": "The film's conduction edge less the substrate's.", "work_of_separation_J_per_m2": "The energy to part the interface into two relaxed slabs, with the film still strained.", "shortest_distance_across_A": "The shortest distance between an atom of the substrate and one of the film.", "interface_dipole_eV": "How far joining raises the film's levels against the substrate's, from where a common vacuum level puts them."}, "search": ["the learned potential PET-MAD, with D3's dispersion, relaxed 32 placings, and has a work of separation of 2.22 J/m² for this one", "ZnS ends, before relaxing and in one cell of its face, in ZnS, ZnS at 1.9 Å", "B₆P ends, before relaxing and in one cell of its face, in B₃, P at 0.7 Å, B₃ at 1.1 Å, B₃ at 1.7 Å"], "other_endings": [], "bonding": "shortest distance across 1.91 Å (B–S, the film's atom first); contacts within 1.17 times their covalent radii and 0.7 Å of both atoms' shortest: B–S 6.5 per nm² at 1.91–2.07 Å, B–Zn 3.3 per nm² at 2.00 Å, P–Zn 1.6 per nm² at 2.29 Å", "structure": {"cell_A": [[0.0, 5.37, 0.0], [-11.392, 0.0, 0.0], [0.0, 0.0, 50.4]], "symbols": "Zn S Zn S Zn S Zn S Zn S Zn S Zn S Zn S Zn S Zn S Zn S Zn S Zn S Zn S Zn S Zn S Zn S Zn S Zn S Zn S Zn S Zn S Zn S Zn S Zn S Zn S Zn S Zn S Zn S Zn S B B B P B B B B B B P B B B B B B P B B B B B B P B B B B B B P B B B B B B P B B B B B B P B B B B B B P B B B B B B P B B B B B B P B B B B B B P B B B B B B P B B B B B B P B B B B B B P B B B B B B P B B B B B B P B B B B B B P B B B B B B P B B B B B B P B B B B B B P B B B", "substrate_atoms": 60, "positions_from_the_learned_potential_A": [[-5.7, 3.07, 7.2], [-3.8, 4.12, 6.63], [-7.59, 5.37, 8.57], [-5.7, 1.34, 8.68], [-5.7, 2.7, 10.58], [-7.59, 4.05, 10.53], [-3.8, 5.37, 12.45], [-5.7, 1.34, 12.45], [-5.7, 2.69, 14.35], [-3.8, 4.03, 14.35], [-7.6, 0.0, 16.25], [-5.7, 1.34, 16.25], [-5.7, 2.69, 18.15], [-7.6, 4.03, 18.15], [-7.56, 0.05, 19.99], [-5.7, 1.41, 20.17], [-5.71, 2.7, 22.21], [-7.58, 4.0, 21.82], [-8.17, 4.74, 23.88], [-5.71, 1.84, 24.46], [-1.9, 3.07, 7.2], [-0.0, 4.12, 6.63], [-3.8, 5.37, 8.57], [-1.9, 1.34, 8.68], [-1.9, 2.7, 10.58], [-3.8, 4.05, 10.53], [-0.0, 5.37, 12.45], [-1.9, 1.34, 12.45], [-1.9, 2.69, 14.35], [-0.0, 4.03, 14.35], [-3.8, 0.0, 16.25], [-1.9, 1.34, 16.25], [-1.9, 2.69, 18.15], [-3.8, 4.03, 18.15], [-3.84, 0.05, 19.99], [-1.9, 1.32, 20.03], [-1.93, 2.7, 21.88], [-3.84, 4.0, 21.82], [-3.24, 4.74, 23.88], [-1.88, 1.28, 23.75], [-9.5, 3.07, 7.2], [-7.6, 4.12, 6.63], [-11.39, 5.37, 8.57], [-9.49, 1.34, 8.68], [-9.49, 2.7, 10.58], [-11.39, 4.05, 10.53], [-7.6, 5.37, 12.45], [-9.49, 1.34, 12.45], [-9.49, 2.69, 14.35], [-7.6, 4.03, 14.35], [0.0, 0.0, 16.25], [-9.49, 1.34, 16.25], [-9.49, 2.69, 18.15], [0.0, 4.03, 18.15], [-0.01, 5.35, 20.04], [-9.51, 1.32, 20.03], [-9.48, 2.7, 21.88], [-0.01, 4.01, 21.95], [-0.01, 5.32, 23.87], [-9.54, 1.28, 23.75], [-2.86, 3.96, 43.77], [-3.68, 5.35, 43.66], [-2.05, 5.35, 43.66], [-5.71, 2.73, 43.43], [-4.3, 3.89, 42.89], [-1.43, 3.88, 42.89], [-2.86, 1.15, 42.58], [-2.87, 2.9, 42.41], [-1.46, 0.14, 42.08], [-4.27, 0.14, 42.08], [-5.71, 1.27, 41.74], [-1.95, 4.02, 41.19], [-3.78, 4.02, 41.19], [-2.87, 0.15, 41.07], [-5.72, 2.06, 40.02], [-0.94, 3.55, 39.9], [-4.8, 3.56, 39.9], [-2.87, 1.0, 39.34], [-1.37, 2.06, 38.97], [-4.37, 2.08, 38.98], [-5.71, 4.65, 38.69], [-5.72, 1.07, 38.49], [-4.35, 3.66, 38.2], [-1.36, 3.64, 38.2], [-2.86, 4.72, 37.84], [-4.8, 2.17, 37.27], [-0.93, 2.17, 37.27], [-5.7, 3.67, 37.15], [-2.87, 0.18, 36.12], [-3.78, 1.68, 36.0], [-1.95, 1.68, 36.0], [-5.72, 4.5, 35.43], [-4.22, 0.19, 35.06], [-1.52, 0.21, 35.06], [-2.86, 2.78, 34.78], [-2.87, 4.57, 34.58], [-1.51, 1.78, 34.29], [-4.21, 1.77, 34.29], [-5.7, 2.84, 33.92], [-1.95, 0.29, 33.36], [-3.78, 0.29, 33.36], [-2.85, 1.79, 33.24], [-5.72, 3.68, 32.2], [-0.93, 5.18, 32.08], [-4.8, 5.18, 32.08], [-2.87, 2.63, 31.52], [-1.37, 3.69, 31.15], [-4.37, 3.7, 31.15], [-5.71, 0.91, 30.86], [-5.72, 2.69, 30.66], [-4.35, 5.28, 30.38], [-1.36, 5.26, 30.38], [-2.85, 0.97, 30.0], [-4.79, 3.79, 29.48], [-0.92, 3.78, 29.42], [-5.71, 5.28, 29.38], [-2.84, 1.82, 28.28], [-3.74, 3.33, 28.25], [-1.93, 3.31, 28.12], [-5.71, 0.76, 27.72], [-4.28, 1.88, 27.36], [-1.54, 1.81, 27.11], [-2.89, 4.43, 26.97], [-2.97, 0.85, 26.77], [-1.58, 3.41, 26.37], [-4.31, 3.51, 26.64], [-0.01, 4.42, 25.96], [-2.3, 1.97, 25.46], [-4.08, 2.11, 25.65], [-3.06, 3.54, 25.45], [-8.56, 3.96, 43.77], [-9.37, 5.35, 43.66], [-7.75, 5.35, 43.66], [-0.02, 2.73, 43.43], [-10.0, 3.89, 42.89], [-7.12, 3.88, 42.89], [-8.56, 1.15, 42.58], [-8.56, 2.9, 42.41], [-7.16, 0.14, 42.08], [-9.96, 0.14, 42.08], [-0.02, 1.27, 41.74], [-7.65, 4.02, 41.19], [-9.48, 4.02, 41.19], [-8.56, 0.15, 41.07], [-0.02, 2.06, 40.02], [-6.63, 3.55, 39.9], [-10.5, 3.56, 39.9], [-8.57, 1.0, 39.34], [-7.07, 2.06, 38.97], [-10.06, 2.08, 38.98], [-0.01, 4.65, 38.69], [-0.02, 1.07, 38.49], [-10.05, 3.66, 38.2], [-7.06, 3.64, 38.2], [-8.55, 4.72, 37.84], [-10.5, 2.17, 37.27], [-6.63, 2.17, 37.27], [-0.01, 3.67, 37.15], [-8.57, 0.18, 36.12], [-9.47, 1.68, 36.0], [-7.65, 1.68, 36.0], [-0.03, 4.5, 35.43], [-9.92, 0.19, 35.06], [-7.21, 0.21, 35.06], [-8.56, 2.78, 34.78], [-8.56, 4.57, 34.58], [-7.2, 1.78, 34.29], [-9.91, 1.77, 34.29], [-0.01, 2.84, 33.92], [-7.65, 0.29, 33.36], [-9.47, 0.29, 33.36], [-8.55, 1.79, 33.24], [-0.03, 3.68, 32.2], [-6.63, 5.18, 32.08], [-10.5, 5.18, 32.08], [-8.57, 2.63, 31.52], [-7.07, 3.69, 31.15], [-10.06, 3.7, 31.15], [-0.01, 0.91, 30.86], [-0.02, 2.69, 30.66], [-10.05, 5.28, 30.38], [-7.06, 5.26, 30.38], [-8.56, 0.97, 30.0], [-10.5, 3.79, 29.42], [-6.63, 3.79, 29.48], [-0.01, 5.3, 29.29], [-8.57, 1.82, 28.27], [-9.49, 3.31, 28.13], [-7.68, 3.33, 28.24], [-0.01, 0.73, 27.48], [-9.87, 1.81, 27.11], [-7.14, 1.88, 27.36], [-8.53, 4.43, 26.97], [-8.45, 0.85, 26.77], [-7.11, 3.51, 26.64], [-9.84, 3.41, 26.37], [-5.71, 4.63, 26.13], [-7.34, 2.11, 25.65], [-9.12, 1.97, 25.47], [-8.36, 3.54, 25.45]], "relaxed_positions_A": [[-5.7, 3.07, 7.2], [-3.8, 4.12, 6.63], [-7.59, 5.37, 8.57], [-5.7, 1.34, 8.68], [-5.7, 2.7, 10.58], [-7.59, 4.05, 10.53], [-3.8, 5.37, 12.45], [-5.7, 1.34, 12.45], [-5.7, 2.69, 14.35], [-3.8, 4.03, 14.35], [-7.6, 0.0, 16.25], [-5.7, 1.34, 16.25], [-5.7, 2.69, 18.15], [-7.6, 4.03, 18.15], [-7.55, 0.06, 19.99], [-5.7, 1.42, 20.16], [-5.7, 2.72, 22.25], [-7.58, 4.01, 21.81], [-8.17, 4.73, 23.87], [-5.71, 1.83, 24.46], [-1.9, 3.07, 7.2], [-0.0, 4.12, 6.63], [-3.8, 5.37, 8.57], [-1.9, 1.34, 8.68], [-1.9, 2.7, 10.58], [-3.8, 4.05, 10.53], [0.0, 5.37, 12.45], [-1.9, 1.34, 12.45], [-1.9, 2.69, 14.35], [0.0, 4.03, 14.35], [-3.8, 0.0, 16.25], [-1.9, 1.34, 16.25], [-1.9, 2.69, 18.15], [-3.8, 4.03, 18.15], [-3.85, 0.06, 19.99], [-1.9, 1.32, 20.03], [-1.93, 2.7, 21.89], [-3.83, 4.01, 21.81], [-3.24, 4.73, 23.87], [-1.86, 1.28, 23.76], [-9.5, 3.07, 7.2], [-7.6, 4.12, 6.63], [-11.39, 5.37, 8.57], [-9.49, 1.34, 8.68], [-9.49, 2.7, 10.58], [-11.39, 4.05, 10.53], [-7.6, 5.37, 12.45], [-9.49, 1.34, 12.45], [-9.49, 2.69, 14.35], [-7.6, 4.03, 14.35], [0.0, 0.0, 16.25], [-9.49, 1.34, 16.25], [-9.49, 2.69, 18.15], [0.0, 4.03, 18.15], [-0.0, 5.36, 20.05], [-9.5, 1.32, 20.03], [-9.48, 2.7, 21.89], [-0.01, 4.01, 21.95], [-0.01, 5.3, 23.87], [-9.55, 1.28, 23.76], [-2.86, 3.97, 43.79], [-3.67, 5.36, 43.69], [-2.05, 5.36, 43.69], [-5.71, 2.74, 43.46], [-4.3, 3.89, 42.92], [-1.43, 3.89, 42.92], [-2.86, 1.16, 42.61], [-2.86, 2.91, 42.44], [-1.46, 0.15, 42.1], [-4.26, 0.15, 42.11], [-5.71, 1.28, 41.77], [-1.95, 4.03, 41.22], [-3.78, 4.03, 41.22], [-2.86, 0.16, 41.09], [-5.71, 2.07, 40.04], [-0.93, 3.56, 39.93], [-4.8, 3.57, 39.93], [-2.87, 1.01, 39.37], [-1.37, 2.07, 39.0], [-4.36, 2.09, 39.01], [-5.7, 4.66, 38.72], [-5.71, 1.08, 38.52], [-4.35, 3.67, 38.23], [-1.36, 3.65, 38.23], [-2.85, 4.73, 37.86], [-4.8, 2.18, 37.3], [-0.93, 2.18, 37.3], [-5.7, 3.68, 37.18], [-2.87, 0.19, 36.15], [-3.77, 1.69, 36.03], [-1.95, 1.69, 36.03], [-5.72, 4.51, 35.46], [-4.22, 0.2, 35.09], [-1.51, 0.22, 35.09], [-2.86, 2.79, 34.8], [-2.86, 4.57, 34.6], [-1.5, 1.79, 34.32], [-4.21, 1.78, 34.32], [-5.7, 2.85, 33.95], [-1.95, 0.3, 33.39], [-3.77, 0.3, 33.38], [-2.85, 1.8, 33.27], [-5.72, 3.69, 32.23], [-0.93, 5.19, 32.11], [-4.8, 5.19, 32.11], [-2.87, 2.64, 31.55], [-1.37, 3.7, 31.18], [-4.36, 3.71, 31.18], [-5.7, 0.91, 30.89], [-5.71, 2.7, 30.69], [-4.35, 5.29, 30.41], [-1.36, 5.27, 30.41], [-2.85, 0.98, 30.03], [-4.79, 3.8, 29.51], [-0.91, 3.79, 29.45], [-5.71, 5.3, 29.39], [-2.85, 1.81, 28.3], [-3.75, 3.33, 28.26], [-1.93, 3.31, 28.15], [-5.71, 0.76, 27.72], [-4.28, 1.89, 27.37], [-1.54, 1.81, 27.14], [-2.89, 4.42, 27.0], [-2.97, 0.84, 26.79], [-1.57, 3.4, 26.39], [-4.31, 3.5, 26.64], [-0.01, 4.42, 25.98], [-2.28, 1.96, 25.5], [-4.05, 2.1, 25.67], [-3.04, 3.53, 25.45], [-8.56, 3.97, 43.79], [-9.37, 5.36, 43.69], [-7.75, 5.36, 43.69], [-0.01, 2.74, 43.46], [-9.99, 3.89, 42.92], [-7.12, 3.89, 42.92], [-8.56, 1.16, 42.61], [-8.56, 2.91, 42.44], [-7.15, 0.15, 42.1], [-9.96, 0.15, 42.11], [-0.01, 1.28, 41.77], [-7.65, 4.03, 41.22], [-9.47, 4.03, 41.22], [-8.56, 0.16, 41.09], [-0.02, 2.07, 40.04], [-6.63, 3.56, 39.93], [-10.49, 3.57, 39.93], [-8.56, 1.01, 39.37], [-7.07, 2.07, 39.0], [-10.06, 2.09, 39.01], [-0.01, 4.66, 38.72], [-0.02, 1.08, 38.52], [-10.05, 3.67, 38.23], [-7.06, 3.65, 38.23], [-8.55, 4.73, 37.86], [-10.49, 2.18, 37.3], [-6.62, 2.18, 37.3], [-0.0, 3.68, 37.18], [-8.57, 0.19, 36.15], [-9.47, 1.69, 36.03], [-7.65, 1.69, 36.03], [-0.02, 4.51, 35.46], [-9.91, 0.2, 35.09], [-7.21, 0.22, 35.09], [-8.55, 2.79, 34.8], [-8.56, 4.57, 34.6], [-7.2, 1.79, 34.32], [-9.9, 1.78, 34.32], [-0.0, 2.85, 33.95], [-7.64, 0.3, 33.39], [-9.47, 0.3, 33.38], [-8.55, 1.8, 33.27], [-0.02, 3.69, 32.23], [-6.62, 5.19, 32.11], [-10.49, 5.19, 32.11], [-8.57, 2.64, 31.55], [-7.07, 3.7, 31.18], [-10.06, 3.71, 31.18], [-0.01, 0.91, 30.89], [-0.02, 2.7, 30.69], [-10.05, 5.29, 30.41], [-7.06, 5.27, 30.41], [-8.55, 0.98, 30.03], [-10.5, 3.79, 29.45], [-6.63, 3.8, 29.51], [-0.01, 5.31, 29.32], [-8.56, 1.81, 28.3], [-9.48, 3.31, 28.15], [-7.66, 3.33, 28.26], [-0.01, 0.73, 27.51], [-9.88, 1.81, 27.14], [-7.13, 1.89, 27.37], [-8.52, 4.42, 27.0], [-8.45, 0.84, 26.79], [-7.1, 3.5, 26.63], [-9.85, 3.4, 26.39], [-5.71, 4.62, 26.11], [-7.37, 2.1, 25.67], [-9.14, 1.96, 25.5], [-8.37, 3.53, 25.45]], "largest_force_eV_per_A": 0.033}, "notes_on_the_results": {"warnings": ["The crystals have begun to react or mix, and the values include that. These atoms have lost at least half of their shortest bonds to their own crystal, and are bonded to the other: 1 S of ZnS (from Zn to B)."]}, "run_times": ["structure search with the learned potential PET-MAD and D3 (200 atoms): 639 s on 16 vCPUs (AMD EPYC).", "r²SCAN+rVV10 potentials and edges of a bulk crystal in our DFT code, 2 runs (2 to 14 atoms): 3 to 4 s each on 16 vCPUs (AMD EPYC).", "HSE06 band edges of a bulk crystal in our DFT code, 2 runs (2 to 14 atoms): 8 to 9 s each on 16 vCPUs (AMD EPYC, Intel Xeon).", "r²SCAN+rVV10 relaxation of a slab in our DFT code, 3 runs (60 to 200 atoms): 27 to 504 s each on 16 vCPUs (AMD EPYC, Intel Xeon).", "r²SCAN+rVV10 single point of a slab in our DFT code, 3 runs (60 to 200 atoms): 19 to 198 s each on 16 vCPUs (AMD EPYC)."]}